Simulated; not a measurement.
{"series": "The slip by 1/6[1 1 -2] on (1 1 1) in fcc Ir, by biaxial strain", "what_changes": "the biaxial strain", "about": "These values are gathered from the members' own records, and the series may have further members that aren't given here. A pair of members is compared in the methods that have both. The methods disagree on it if two put it in opposite orders, each by more than any stated margin, and it's otherwise too close to tell if one is within that margin. Signs are counted likewise. A percentage is null where the mean size is within the margin. Agreement between methods doesn't show that they're right.", "quantities": [{"quantity": "the highest energy on the straight path, in mJ/m²", "methods_and_checks": [{"for": ["−2% of biaxial strain", "+2% of biaxial strain"], "about": "r²SCAN relaxed a member in the DFT code, with plane waves and PAW, and any other functional is a single point on that structure, scaled to its own volume but for HSE06 and TASK. The strain lies in the fault's plane, and the crystal is free along the normal. The energy of slip hasn't been checked against measurements. The effect of strain or of carriers hasn't been checked against measurements."}, {"for": ["none"], "about": "r²SCAN relaxed a member in the DFT code, with plane waves and PAW, and any other functional is a single point on that structure, scaled to its own volume but for HSE06 and TASK. The energy of slip hasn't been checked against measurements."}], "members": [{"member": "−2% of biaxial strain", "r2SCAN": 718.0, "PBEsol": 716.0, "RPBE": 631.0, "LDA": 733.0}, {"member": "none", "r2SCAN": 730.0, "PBEsol": 730.0, "RPBE": 642.0, "LDA": 750.0}, {"member": "+2% of biaxial strain", "r2SCAN": 716.0, "PBEsol": 720.0, "RPBE": 628.0, "LDA": 741.0}], "agreement": {"margin": 5.0, "all methods": {"on_each_member's_sign": {"agree": 3, "disagree": 0}, "on_each_pair's_order": {"agree": 2, "disagree": 0, "too_close_to_tell": 1}}, "PBEsol against r2SCAN": {"on_each_member's_sign": {"agree": 3, "disagree": 0}, "on_each_pair's_order": {"agree": 2, "disagree": 0, "too_close_to_tell": 1}, "mean_difference": 0.667, "mean_absolute_difference_as_percent_of_the_mean_size": 0.3, "mean_absolute_difference_in_changes_between_members_as_percent_of_their_mean_size": 42.9}, "RPBE against r2SCAN": {"on_each_member's_sign": {"agree": 3, "disagree": 0}, "on_each_pair's_order": {"agree": 2, "disagree": 0, "too_close_to_tell": 1}, "mean_difference": -87.7, "mean_absolute_difference_as_percent_of_the_mean_size": 12.2, "mean_absolute_difference_in_changes_between_members_as_percent_of_their_mean_size": 7.1}, "LDA against r2SCAN": {"on_each_member's_sign": {"agree": 3, "disagree": 0}, "on_each_pair's_order": {"agree": 2, "disagree": 0, "too_close_to_tell": 1}, "mean_difference": 20.0, "mean_absolute_difference_as_percent_of_the_mean_size": 2.8, "mean_absolute_difference_in_changes_between_members_as_percent_of_their_mean_size": 71.4}}}]}